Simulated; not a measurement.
{"formula": "RaCa2As2", "space_group": "P-3m1", "property": "orbital make-up of the electronic states", "method": {"name": "r²SCAN+rVV10, with Löwdin's projections of the states", "program": "our DFT code", "known_error": "In our tests on 61 crystals, our DFT code and VASP agreed within 0.05 eV on a centre and 1 point on a share nine times in ten, but another choice of orbitals often changes a share by 10 to 60% of itself, and typically moves a centre by 0.1 eV, or by 0.3 for an early metal's d and 0.7 for a metal's p."}, "notes": ["Our DFT code projects the states on free atoms' orbitals, made orthogonal by Löwdin's method, and our own script averages over energy, so counts and shares are approximate.", "A shell's centre is the mean energy of the middle 80% of its filled states, over all its element's atoms, and its marks are the means around their 10% and 90% points. Its count includes its share of the bonds, so a formally empty shell has one too.", "Energies are from the valence-band top, and states are counted down to −17 eV. A shell may have gaps between its marks, so its centre is a mean and needn't be a level. Weight in a distant band can pull a mark far out, and the centre too.", "The shares of the highest filled and the lowest empty state are means over any states that are degenerate with them. Those within 0.3 eV can differ, since a flatter band nearby can outweigh that state.", "The rest of the states lies in shells that aren't named, such as most elements' outer s, or in no orbital, as between the atoms. Most metals' empty p shells aren't projected on, so their neighbours' counts and shares take in part of that weight.", "The empty d shells of Ra and Ca are projected on for the shares, and not for the counts.", "The d shells of Ra and Ca are wide enough to take in part of the neighbours' states, so their weight in the filled states can be too high.", "The values leave out spin–orbit coupling.", "The remaining notes are on the crystal's structure and ground state.", "Nearly all the compounds of Ra from which the hull is built are copies of like elements' compounds, so a missing competing phase is likelier than usual.", "The gap in r²SCAN+rVV10 is typically 20 to 30% too narrow, by our tests."], "values": {"filled_shells": {"As 4s": {"electrons_per_atom": 1.8, "centre_eV": -8.6, "lower_mark_eV": -9.2, "upper_mark_eV": -8.4}, "As 4p": {"electrons_per_atom": 5.0, "centre_eV": -0.57, "lower_mark_eV": -1.5, "upper_mark_eV": -0.1}}, "shares_within_0.3_eV_of_the_valence_band_top_percent": {"As 4p": 78, "Ca 3d": 13, "Ra 6d": 5, "the rest": 4}, "shares_within_0.3_eV_of_the_conduction_band_bottom_percent": {"Ra 6d": 56, "Ca 3d": 35, "As 4p": 2, "the rest": 7}, "shares_of_the_highest_filled_state_percent": {"As 4p": 80, "Ca 3d": 17, "the rest": 3}, "shares_of_the_lowest_empty_state_percent": {"Ra 6d": 62, "Ca 3d": 32, "the rest": 6}}, "structure": {"cell": {"a": 4.89, "c": 8.159}, "sites": [["Ra", "1a", 0, 0, 0], ["Ca", "2d", "1/3", "2/3", 0.366], ["As", "2d", "1/3", "2/3", 0.7368]], "relaxed_in": "r²SCAN+rVV10", "starting_structure": "a guess, made by putting other elements into another crystal's structure, with its cell estimated from like compounds, by learned potentials and a fit to DFT's volumes"}, "ground_state": {"method": "r²SCAN+rVV10", "program": "our DFT code", "energy_above_hull_meV_per_atom": 0, "magnetic_order": "none"}, "run_times": {"this_property": ["Our DFT code, r²SCAN+rVV10 single point with density of states, 2 runs (5 atoms, 108 k-points, 1,183-point k-mesh for the density of states): 9 s each on 16 vCPUs (Intel Xeon).", "Of these, the runs added for the analysis of the shells (methods run: r²SCAN+rVV10) used 2.4 vCPU-minutes.", "Of these, the runs added for the analysis of the band edges (methods run: r²SCAN+rVV10) used 2.4 vCPU-minutes.", "A calculation may also rest on runs that weren't added for it."]}}